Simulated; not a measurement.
{"series": "Single impacts of an atom at 25 eV on Mo(110), with half a layer of O in threefold hollows (2×1), along the normal, aimed at point 1 of an evenly scattered sequence", "what_changes": "the projectile", "about": "These values are gathered from the members' own records, and the series may have further members that aren't given here. A pair of members is compared in the methods that have both. The methods disagree on it if two put it in opposite orders, each by more than any stated margin, and it's otherwise too close to tell if one is within that margin. Signs are counted likewise. A percentage is null where the mean size is within the margin. Agreement between methods doesn't show that they're right.", "quantities": [{"quantity": "the share of its energy that the projectile takes away, in %", "methods_and_checks": ["Each value is from one trajectory of a neutral atom into a slab at rest, by Born–Oppenheimer dynamics in VASP in the functional that is named. It hasn't been checked against measurements. The periodic cells are small, which can change what leaves and the damage. Such cells were tested against much larger ones with Ar, on a learned potential. Where either cell lost an atom off its top, both lost as many in about 70%. The counts of broken bonds differed by 28% of their mean. Bonds are judged by distance."], "members": [{"member": "Ar", "note": "In r²SCAN: The Ar is reflected, and keeps 7.45 eV (29.8% of its energy). Nothing else leaves within 341 fs. No bond is left broken or new.", "r²SCAN": 29.8}, {"member": "Kr", "note": "In r²SCAN: The Kr is reflected, and keeps 2.67 eV (10.7% of its energy). Nothing else leaves within 376 fs. No bond is left broken or new.", "r²SCAN": 10.7, "PBEsol": 9.4, "RPBE": 12.8}, {"member": "Xe", "note": "In r²SCAN: The Xe is reflected, and keeps 1.87 eV (7.5% of its energy). Nothing else leaves within 619 fs. Once relaxed, atoms of the slab that have moved by over 1 Å: 1 O (it began 1.1 Å above the host's top). The furthest move is 1.95 Å. Bonds between its remaining atoms that are broken: 1 Mo–O. New ones: 1 Mo–O (2.01 Å).", "r²SCAN": 7.5, "PBEsol": 7.7, "RPBE": 10.5}], "agreement": {"margin": 1.0, "all methods": {"on_each_member's_sign": {"agree": 2, "disagree": 0}, "on_each_pair's_order": {"agree": 1, "disagree": 0}}, "PBEsol against r²SCAN": {"on_each_member's_sign": {"agree": 2, "disagree": 0}, "on_each_pair's_order": {"agree": 1, "disagree": 0}, "mean_difference": -0.55, "mean_absolute_difference_as_percent_of_the_mean_size": 8.2, "mean_absolute_difference_in_changes_between_members_as_percent_of_their_mean_size": 46.9}, "RPBE against r²SCAN": {"on_each_member's_sign": {"agree": 2, "disagree": 0}, "on_each_pair's_order": {"agree": 1, "disagree": 0}, "mean_difference": 2.55, "mean_absolute_difference_as_percent_of_the_mean_size": 28.0, "mean_absolute_difference_in_changes_between_members_as_percent_of_their_mean_size": 28.1}}}, {"quantity": "the projectile's greatest depth beneath the host's highest atom, in Å", "methods_and_checks": ["Each value is from one trajectory of a neutral atom into a slab at rest, by Born–Oppenheimer dynamics in VASP in the functional that is named. It hasn't been checked against measurements."], "members": [{"member": "Ar", "r²SCAN": -0.88}, {"member": "Kr", "r²SCAN": -0.95, "PBEsol": -0.92, "RPBE": -0.95}, {"member": "Xe", "r²SCAN": -1.0, "PBEsol": -0.97, "RPBE": -1.0}], "agreement": {"margin": 0.1, "all methods": {"on_each_member's_sign": {"agree": 2, "disagree": 0}, "on_each_pair's_order": {"agree": 0, "disagree": 0, "too_close_to_tell": 1}}, "PBEsol against r²SCAN": {"on_each_member's_sign": {"agree": 2, "disagree": 0}, "on_each_pair's_order": {"agree": 0, "disagree": 0, "too_close_to_tell": 1}, "mean_difference": 0.03, "mean_absolute_difference_as_percent_of_the_mean_size": 3.1, "mean_absolute_difference_in_changes_between_members_as_percent_of_their_mean_size": null}, "RPBE against r²SCAN": {"on_each_member's_sign": {"agree": 2, "disagree": 0}, "on_each_pair's_order": {"agree": 0, "disagree": 0, "too_close_to_tell": 1}, "mean_difference": 0.0, "mean_absolute_difference_as_percent_of_the_mean_size": 0.0, "mean_absolute_difference_in_changes_between_members_as_percent_of_their_mean_size": null}}}, {"quantity": "the greatest kinetic energy of any of the slab's atoms, in eV", "methods_and_checks": ["Each value is from one trajectory of a neutral atom into a slab at rest, by Born–Oppenheimer dynamics in VASP in the functional that is named. It hasn't been checked against measurements."], "members": [{"member": "Ar", "r²SCAN": 7.89}, {"member": "Kr", "r²SCAN": 9.65, "PBEsol": 9.85, "RPBE": 9.44}, {"member": "Xe", "r²SCAN": 9.67, "PBEsol": 10.01, "RPBE": 9.48}], "agreement": {"margin": 0.2, "all methods": {"on_each_member's_sign": {"agree": 2, "disagree": 0}, "on_each_pair's_order": {"agree": 0, "disagree": 0, "too_close_to_tell": 1}}, "PBEsol against r²SCAN": {"on_each_member's_sign": {"agree": 2, "disagree": 0}, "on_each_pair's_order": {"agree": 0, "disagree": 0, "too_close_to_tell": 1}, "mean_difference": 0.27, "mean_absolute_difference_as_percent_of_the_mean_size": 2.8, "mean_absolute_difference_in_changes_between_members_as_percent_of_their_mean_size": null}, "RPBE against r²SCAN": {"on_each_member's_sign": {"agree": 2, "disagree": 0}, "on_each_pair's_order": {"agree": 0, "disagree": 0, "too_close_to_tell": 1}, "mean_difference": -0.2, "mean_absolute_difference_as_percent_of_the_mean_size": 2.1, "mean_absolute_difference_in_changes_between_members_as_percent_of_their_mean_size": null}}}, {"quantity": "the potential energy at the step with the greatest force on the projectile, in eV", "methods_and_checks": ["Single points in VASP on structures from one r²SCAN trajectory for each member, counted from the slab at rest and the projectile far away. All the methods share those structures, and what an impact leaves is partly chance, so their agreement doesn't make a jump between members a trend. No such energy has been checked against a measurement."], "members": [{"member": "Ar", "r²SCAN": 15.11, "r²SCAN+rVV10": 14.88, "PBEsol": 14.09, "RPBE": 15.79}, {"member": "Kr", "r²SCAN": 12.43, "r²SCAN+rVV10": 12.15, "PBEsol": 11.45, "RPBE": 13.11}, {"member": "Xe", "r²SCAN": 11.19, "r²SCAN+rVV10": 10.82, "PBEsol": 10.08, "RPBE": 11.82}], "agreement": {"margin": 0.2, "all methods": {"on_each_member's_sign": {"agree": 3, "disagree": 0}, "on_each_pair's_order": {"agree": 3, "disagree": 0}}, "r²SCAN+rVV10 against r²SCAN": {"on_each_member's_sign": {"agree": 3, "disagree": 0}, "on_each_pair's_order": {"agree": 3, "disagree": 0}, "mean_difference": -0.293, "mean_absolute_difference_as_percent_of_the_mean_size": 2.3, "mean_absolute_difference_in_changes_between_members_as_percent_of_their_mean_size": 3.6}, "PBEsol against r²SCAN": {"on_each_member's_sign": {"agree": 3, "disagree": 0}, "on_each_pair's_order": {"agree": 3, "disagree": 0}, "mean_difference": -1.04, "mean_absolute_difference_as_percent_of_the_mean_size": 8.0, "mean_absolute_difference_in_changes_between_members_as_percent_of_their_mean_size": 3.3}, "RPBE against r²SCAN": {"on_each_member's_sign": {"agree": 3, "disagree": 0}, "on_each_pair's_order": {"agree": 3, "disagree": 0}, "mean_difference": 0.663, "mean_absolute_difference_as_percent_of_the_mean_size": 5.1, "mean_absolute_difference_in_changes_between_members_as_percent_of_their_mean_size": 1.3}}}]}